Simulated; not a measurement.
{"subject": "Diffusion of Ni along the Σ5 (310)[001] symmetric tilt boundary of Cu (fcc)", "series": ["Solutes and the host's own atoms diffusing along the Σ5 (310)[001] symmetric tilt boundary of Cu (fcc), in which the moving element changes", "Diffusion of Ni along grain boundaries of Cu (fcc), in which the boundary changes", "Diffusion of Ni along the Σ5 (310)[001] symmetric tilt boundary of metals, in which the host changes"], "method": "Plane-wave PAW r²SCAN, at a cutoff of 480 eV, with no spin–orbit coupling, zero-point energy, tunnelling or entropy. The periodic cell has 160 sites and one defect, 9.1 Å from its images. Its size is fixed, as are the atoms at its second boundary, 11.6 Å away. The perfect crystal's cell has 108 sites, and meshes that are about as dense. A learned potential proposed the defect's forms and the hops between them, some of several atoms at once, within about 4.5 Å of the boundary. An optimiser of ours then relaxed on r²SCAN's forces the forms that might be lowest, and the forms and saddles of the lowest routes, aiming at 0.03 eV/Å, on 4 k-points and with a Gaussian smearing of 0.25 eV. It passed by those of the host's hops that the potential, corrected by the case's DFT results, put about 0.3 eV or more under their route's top. Each relaxed hop was traced from end to end, in steps that move no atom by more than about 1 Å, so a short one may have no points but its ends and its top. No frequencies were calculated. Each energy is a single point on 32 k-points, with a search for lower electronic states, extrapolated from a smearing of 0.15 eV. There the program solves a few k-points and interpolates to the rest, and the search's trials take a coarser mesh. The other methods are such single points on r²SCAN's deciding structures, on 32 k-points, scaled to their own volume of Cu: PBEsol (360 eV, lengths × 0.9964) and RPBE (360 eV, lengths × 1.0269). Lengths, charges and moments are r²SCAN's. A route is a chain of hops that carries Ni on without end, at least partly along the named direction, and its migration barrier is its highest point over that defect's lowest form. A guest and its vacancy or extra atom travel together, within about half the cell's width, so routes on which they part are left out. Each activation energy counts from the lowest state in its own cell, so where the boundary binds the mover it can have a higher one than the crystal and still carry more. An activation energy adds the cost of forming that defect from the lowest state of Ni in the same cell, with the host's atoms taken from or given to the perfect crystal.", "known_errors": "In random cases without a gap, a second search, twice as hard and on another potential, changed the easiest direction's value by 0.03 eV on average (2% of the mean value), and by over 0.1 eV in 4 of 32, and the other direction's by 0.02 eV on average (1% of the mean value), and by over 0.1 eV in 3 of 32. In tests, mostly of metals' grain boundaries, a new search in a cell of about twice the area changed the easiest direction's value by 0.15 eV on average (8% of the mean value), and by over 0.1 eV in 7 of 12, and the other direction's by 0.13 eV on average (6% of the mean value), and by over 0.1 eV in 3 of 11. One ordered boundary or interface at 0 K isn't a real one, which is more disordered and has many routes.", "lab_check": "This sort missed its lab check, of activation energies in metals. Differences between guests in one metal were off by 0.41 eV, or 148% of their measured size. Differences between metals' self-diffusion were off by 0.50 eV, or 54% of their measured size. Most guests' measurements are of the triple product, which includes segregation, and were compared with the route's top over the guest in the perfect crystal. The median of three of our higher-energy boundaries stood for a polycrystal. Each was taken in its easiest direction, though a real polycrystal needs the harder ones too.", "clean_boundary": {"method": "r²SCAN", "crystal": "fcc", "sigma": 5, "disorientation_deg": 36.87, "energy_J_m2": 0.972, "excess_volume_A": 0.33, "work_of_separation_J_m2": 2.82, "roomiest_hole_radius_A": 2.03, "roomiest_hole_radius_in_the_bulk_A": 1.79, "repeat_in_coincidence_cells": 1, "found_by": "A search of 1,189 trials on interatomic potentials, ranked by the learned PET-MAD, varied the grains' slide, the boundary's number of atoms and its repeat, at the crystal's composition. r²SCAN relaxed the lowest candidates, and this is the lowest of those that ended soundly, or the simplest that ties with it."}, "in_the_perfect_crystal": [{"defect": "Ni on a site", "searched": {"PET-MAD": {"starts": 5, "forms": 1}, "r²SCAN": {"forms": 1}}, "forms": [{"form": "A", "Ni": {"neighbours_A": {"Cu": [2.51, 2.51, 2.51, 2.51, 2.52, 2.52, 2.52, 2.52, 2.52, 2.52, 2.52, 2.52]}, "next_atom_beyond_those_A": 3.57, "Voronoi_volume_A3": 11.3, "from_the_nearest_Cu_site_A": 0.0, "Bader_charge_e": -0.08, "moment_muB": -0.0}, "over_the_lowest_form_eV": {"r²SCAN": 0.0}}], "lowest_form_over_the_lowest_state_of_Ni_here_eV": {"r²SCAN": 0.0, "PBEsol": 0.0, "RPBE": 0.0}}, {"defect": "Ni in place of Cu, with one Cu vacancy", "searched": {"PET-MAD": {"starts": 20, "forms": 6, "paths": 10}, "r²SCAN": {"forms": 6, "paths": 2}}, "forms": [{"form": "A", "Ni": {"neighbours_A": {"Cu": [2.51, 2.51, 2.51, 2.51, 2.51, 2.51, 2.51, 2.51, 2.52, 2.52, 2.52, 2.52]}, "next_atom_beyond_those_A": 3.57, "Voronoi_volume_A3": 11.2, "from_the_nearest_Cu_site_A": 0.01, "Bader_charge_e": -0.09, "moment_muB": 0.0}, "emptiest_Cu_site_before_it_was_emptied": {"neighbours_A": {"Cu": [2.53, 2.53, 2.53, 2.53, 2.53, 2.53, 2.53, 2.53, 2.53, 2.53, 2.53, 2.53]}, "next_atom_beyond_those_A": 3.58, "Voronoi_volume_A3": 11.4}, "nearest_atom_to_that_site_now_A": 2.49, "Ni_to_that_A": 3.57, "over_the_lowest_form_eV": {"r²SCAN": 0.0}}, {"form": "B", "Ni": {"neighbours_A": {"Cu": [2.51, 2.51, 2.51, 2.51, 2.51, 2.51, 2.52, 2.52, 2.52, 2.52, 2.52, 2.54]}, "next_atom_beyond_those_A": 3.57, "Voronoi_volume_A3": 11.3, "from_the_nearest_Cu_site_A": 0.0, "Bader_charge_e": -0.08, "moment_muB": 0.0}, "emptiest_Cu_site_before_it_was_emptied": {"neighbours_A": {"Cu": [2.53, 2.53, 2.53, 2.53, 2.53, 2.53, 2.53, 2.53, 2.53, 2.53, 2.53, 2.53]}, "next_atom_beyond_those_A": 3.58, "Voronoi_volume_A3": 11.4}, "nearest_atom_to_that_site_now_A": 2.49, "Ni_to_that_A": 5.06, "over_the_lowest_form_eV": {"r²SCAN": 0.04}}, {"form": "C", "Ni": {"neighbours_A": {"Cu": [2.49, 2.49, 2.49, 2.49, 2.51, 2.51, 2.51, 2.51, 2.51, 2.51, 2.51]}, "next_atom_beyond_those_A": 3.56, "Voronoi_volume_A3": 11.9, "from_the_nearest_Cu_site_A": 0.0, "Bader_charge_e": -0.08, "moment_muB": -0.0}, "emptiest_Cu_site_before_it_was_emptied": {"neighbours_A": {"Cu": [2.53, 2.53, 2.53, 2.53, 2.53, 2.53, 2.53, 2.53, 2.53, 2.53, 2.53, 2.53]}, "next_atom_beyond_those_A": 3.58, "Voronoi_volume_A3": 11.4}, "nearest_atom_to_that_site_now_A": 2.48, "Ni_to_that_A": 2.53, "over_the_lowest_form_eV": {"r²SCAN": 0.09}}], "lowest_form_over_the_lowest_state_of_Ni_here_eV": {"r²SCAN": 1.14, "PBEsol": 1.24, "RPBE": 0.99}, "main_hops": [{"hop": 1, "between_forms": ["C", "C"], "atoms_that_move_A": [["Ni", 2.52]], "Ni_at_the_top": {"neighbours_A": {"Cu": [2.33, 2.33, 2.33, 2.33, 2.69, 2.7, 2.7, 2.7]}, "next_atom_beyond_those_A": 3.3, "Voronoi_volume_A3": 14.2, "Bader_charge_e": 0.02, "moment_muB": -0.0}, "top_over_its_two_ends_eV": {"r²SCAN": [1.05, 1.05]}, "top_over_the_lowest_form_eV": {"r²SCAN": 1.14}}], "lowest_route_in_any_direction": {"hops_in_a_repeat": 5, "repeat_A": 2.53, "highest_hop": 1, "migration_barrier_eV": {"r²SCAN": 1.14, "PBEsol": 1.14, "RPBE": 0.99}}}, {"defect": "Ni as an interstitial, or on a site beside an interstitial Cu atom", "not_calculated": "The learned potential put this defect's forms, and any routes that it found, over 1 eV above another's."}], "at_the_boundary": [{"defect": "Ni on a site", "searched": {"PET-MAD": {"starts": 25, "forms": 9}, "r²SCAN": {"forms": 6}}, "forms": [{"form": "A", "Ni": {"height_A": 3.3, "neighbours_A": {"Cu": [2.43, 2.5, 2.5, 2.5, 2.51, 2.51, 2.52, 2.53, 2.53, 2.53, 2.54, 2.54]}, "next_atom_beyond_those_A": 3.46, "Voronoi_volume_A3": 11.2, "from_the_nearest_Cu_site_A": 0.01, "Bader_charge_e": -0.08, "moment_muB": -0.0}, "over_the_lowest_form_eV": {"r²SCAN": 0.0}}, {"form": "B", "Ni": {"height_A": 3.83, "neighbours_A": {"Cu": [2.49, 2.5, 2.5, 2.51, 2.51, 2.51, 2.51, 2.52, 2.52, 2.52, 2.53, 2.54]}, "next_atom_beyond_those_A": 3.58, "Voronoi_volume_A3": 11.2, "from_the_nearest_Cu_site_A": 0.01, "Bader_charge_e": -0.08, "moment_muB": -0.0}, "over_the_lowest_form_eV": {"r²SCAN": 0.03}}, {"form": "C", "Ni": {"height_A": 2.71, "neighbours_A": {"Cu": [2.43, 2.43, 2.49, 2.5, 2.5, 2.5, 2.51, 2.52, 2.54, 2.55, 2.55, 2.84]}, "next_atom_beyond_those_A": 3.56, "Voronoi_volume_A3": 11.4, "from_the_nearest_Cu_site_A": 0.01, "Bader_charge_e": -0.08, "moment_muB": -0.0}, "over_the_lowest_form_eV": {"r²SCAN": 0.06}}], "lowest_form_over_the_lowest_state_of_Ni_here_eV": {"r²SCAN": 0.0, "PBEsol": 0.0, "RPBE": 0.0}}, {"defect": "Ni in place of Cu, with one Cu vacancy", "searched": {"PET-MAD": {"starts": 202, "forms": 174, "paths": 223}, "r²SCAN": {"forms": 30, "paths": 14, "further_tops_looked_at": 7}}, "forms": [{"form": "A", "Ni": {"height_A": 3.27, "neighbours_A": {"Cu": [2.41, 2.49, 2.5, 2.51, 2.52, 2.52, 2.52, 2.53, 2.54, 2.55, 2.55, 2.57]}, "next_atom_beyond_those_A": 3.42, "Voronoi_volume_A3": 11.2, "from_the_nearest_Cu_site_A": 0.03, "Bader_charge_e": -0.08, "moment_muB": -0.0}, "emptiest_Cu_site_before_it_was_emptied": {"height_A": 1.15, "neighbours_A": {"Cu": [2.29, 2.42, 2.44, 2.44, 2.44, 2.51, 2.52, 2.52, 2.65, 2.65]}, "next_atom_beyond_those_A": 3.43, "Voronoi_volume_A3": 11.9}, "nearest_atom_to_that_site_now_A": 1.92, "Ni_to_that_A": 4.32, "over_the_lowest_form_eV": {"r²SCAN": 0.0}}, {"form": "B", "Ni": {"height_A": 3.2, "neighbours_A": {"Cu": [2.49, 2.49, 2.49, 2.49, 2.52, 2.53, 2.53, 2.53, 2.53, 2.54, 2.55, 2.64]}, "next_atom_beyond_those_A": 3.41, "Voronoi_volume_A3": 11.4, "from_the_nearest_Cu_site_A": 0.1, "Bader_charge_e": -0.07, "moment_muB": -0.0}, "emptiest_Cu_site_before_it_was_emptied": {"height_A": 1.15, "neighbours_A": {"Cu": [2.29, 2.42, 2.44, 2.44, 2.44, 2.51, 2.52, 2.52, 2.65, 2.65]}, "next_atom_beyond_those_A": 3.43, "Voronoi_volume_A3": 11.9}, "nearest_atom_to_that_site_now_A": 1.97, "Ni_to_that_A": 4.49, "over_the_lowest_form_eV": {"r²SCAN": 0.02}}, {"form": "C", "Ni": {"height_A": 2.63, "neighbours_A": {"Cu": [2.41, 2.44, 2.49, 2.51, 2.51, 2.52, 2.53, 2.55, 2.56, 2.56, 2.59, 2.79]}, "next_atom_beyond_those_A": 3.5, "Voronoi_volume_A3": 11.5, "from_the_nearest_Cu_site_A": 0.09, "Bader_charge_e": -0.08, "moment_muB": -0.0}, "emptiest_Cu_site_before_it_was_emptied": {"height_A": 1.15, "neighbours_A": {"Cu": [2.29, 2.42, 2.44, 2.44, 2.44, 2.51, 2.52, 2.52, 2.65, 2.65]}, "next_atom_beyond_those_A": 3.43, "Voronoi_volume_A3": 11.9}, "nearest_atom_to_that_site_now_A": 1.96, "Ni_to_that_A": 4.19, "over_the_lowest_form_eV": {"r²SCAN": 0.07}}, {"form": "D", "Ni": {"height_A": 1.53, "neighbours_A": {"Cu": [2.4, 2.4, 2.49, 2.51, 2.51, 2.52, 2.53, 2.53, 2.56, 2.56, 2.78, 3.03]}, "next_atom_beyond_those_A": 3.53, "Voronoi_volume_A3": 11.9, "from_the_nearest_Cu_site_A": 0.05, "Bader_charge_e": -0.06, "moment_muB": 0.0}, "emptiest_Cu_site_before_it_was_emptied": {"height_A": 1.15, "neighbours_A": {"Cu": [2.29, 2.42, 2.44, 2.44, 2.44, 2.51, 2.52, 2.52, 2.65, 2.65]}, "next_atom_beyond_those_A": 3.43, "Voronoi_volume_A3": 11.9}, "nearest_atom_to_that_site_now_A": 1.94, "Ni_to_that_A": 3.64, "over_the_lowest_form_eV": {"r²SCAN": 0.08}}, {"form": "E", "Ni": {"height_A": 0.0, "neighbours_A": {"Cu": [2.37, 2.38, 2.4, 2.4, 2.41, 2.41, 2.48, 2.48, 2.55, 2.55]}, "next_atom_beyond_those_A": 3.41, "Voronoi_volume_A3": 11.1, "from_the_nearest_Cu_site_A": 0.02, "Bader_charge_e": -0.18, "moment_muB": -0.0}, "emptiest_Cu_site_before_it_was_emptied": {"height_A": 1.15, "neighbours_A": {"Cu": [2.29, 2.42, 2.44, 2.44, 2.44, 2.51, 2.52, 2.52, 2.65, 2.65]}, "next_atom_beyond_those_A": 3.43, "Voronoi_volume_A3": 11.9}, "nearest_atom_to_that_site_now_A": 1.91, "Ni_to_that_A": 3.62, "over_the_lowest_form_eV": {"r²SCAN": 0.11}}, {"form": "F", "Ni": {"height_A": 2.02, "neighbours_A": {"Cu": [2.4, 2.44, 2.44, 2.52, 2.52, 2.55, 2.55, 2.55, 2.58, 2.68, 2.69]}, "next_atom_beyond_those_A": 3.55, "Voronoi_volume_A3": 12.3, "from_the_nearest_Cu_site_A": 0.09, "Bader_charge_e": -0.08, "moment_muB": -0.0}, "emptiest_Cu_site_before_it_was_emptied": {"height_A": 0.0, "neighbours_A": {"Cu": [2.41, 2.41, 2.43, 2.43, 2.43, 2.43, 2.51, 2.51, 2.56, 2.56]}, "next_atom_beyond_those_A": 3.46, "Voronoi_volume_A3": 11.4}, "nearest_atom_to_that_site_now_A": 2.25, "Ni_to_that_A": 2.35, "over_the_lowest_form_eV": {"r²SCAN": 0.29}}, {"form": "G", "Ni": {"height_A": 1.16, "neighbours_A": {"Cu": [2.27, 2.38, 2.39, 2.4, 2.41, 2.45, 2.5, 2.59, 2.65]}, "next_atom_beyond_those_A": 3.38, "Voronoi_volume_A3": 12.3, "from_the_nearest_Cu_site_A": 0.05, "Bader_charge_e": -0.13, "moment_muB": 0.0}, "emptiest_Cu_site_before_it_was_emptied": {"height_A": 1.56, "neighbours_A": {"Cu": [2.43, 2.43, 2.52, 2.52, 2.53, 2.53, 2.53, 2.55, 2.55, 2.56, 2.82, 3.13]}, "next_atom_beyond_those_A": 3.55, "Voronoi_volume_A3": 12.2}, "nearest_atom_to_that_site_now_A": 2.15, "Ni_to_that_A": 2.57, "over_the_lowest_form_eV": {"r²SCAN": 0.54}}], "lowest_form_over_the_lowest_state_of_Ni_here_eV": {"r²SCAN": 0.69, "PBEsol": 0.74, "RPBE": 0.58}, "main_hops": [{"hop": 1, "between_forms": ["D", "G"], "atoms_that_move_A": [["Ni", 2.55], ["Cu", 1.91]], "Ni_at_the_top": {"height_A": 1.12, "neighbours_A": {"Cu": [2.31, 2.31, 2.38, 2.39, 2.54, 2.66, 2.71, 2.75, 2.88]}, "next_atom_beyond_those_A": 3.2, "Voronoi_volume_A3": 13.7, "Bader_charge_e": -0.06, "moment_muB": -0.0}, "top_over_its_two_ends_eV": {"r²SCAN": [0.69, 0.23]}, "top_over_the_lowest_form_eV": {"r²SCAN": 0.77}}, {"hop": 2, "between_forms": ["E", "F"], "atoms_that_move_A": [["Ni", 2.36], ["Cu", 2.29]], "Ni_at_the_top": {"height_A": 0.97, "neighbours_A": {"Cu": [2.36, 2.36, 2.43, 2.43, 2.43]}, "next_atom_beyond_those_A": 2.87, "Voronoi_volume_A3": 14.1, "Bader_charge_e": -0.02, "moment_muB": 0.0}, "top_over_its_two_ends_eV": {"r²SCAN": [0.79, 0.61]}, "top_over_the_lowest_form_eV": {"r²SCAN": 0.9}}], "lowest_route_along_[001]": {"hops_in_a_repeat": 6, "repeat_A": {"[001]": 3.58, "[1-30]": 0.0}, "highest_hop": 1, "migration_barrier_eV": {"r²SCAN": 0.77, "PBEsol": 0.78, "RPBE": 0.68}}, "lowest_route_along_[1-30]": {"hops_in_a_repeat": 19, "repeat_A": {"[001]": 3.58, "[1-30]": 5.65}, "highest_hop": 2, "migration_barrier_eV": {"r²SCAN": 0.9, "PBEsol": 0.89, "RPBE": 0.81}}}, {"defect": "Ni as an interstitial, or on a site beside an interstitial Cu atom", "searched": {"PET-MAD": {"starts": 146, "forms": 59, "paths": 730}, "r²SCAN": {"forms": 21, "paths": 8, "further_tops_looked_at": 17}}, "forms": [{"form": "A", "Ni": {"height_A": 3.33, "neighbours_A": {"Cu": [2.45, 2.48, 2.49, 2.49, 2.5, 2.5, 2.51, 2.52, 2.53, 2.54, 2.55, 2.58]}, "next_atom_beyond_those_A": 3.49, "Voronoi_volume_A3": 11.2, "from_the_nearest_Cu_site_A": 0.05, "Bader_charge_e": -0.08, "moment_muB": -0.0}, "Cu_atom_farthest_off_a_site": {"height_A": 0.0, "neighbours_A": {"Cu": [2.31, 2.31, 2.31, 2.34, 2.34, 2.34, 2.35, 2.52, 2.53, 2.76, 2.78]}, "next_atom_beyond_those_A": 3.74, "Voronoi_volume_A3": 10.2, "from_the_nearest_Cu_site_A": 1.96}, "Ni_to_that_A": 3.88, "host_atoms_well_off_their_sites": 1, "over_the_lowest_form_eV": {"r²SCAN": 0.0}}, {"form": "B", "Ni": {"height_A": 1.75, "neighbours_A": {"Cu": [2.3, 2.39, 2.43, 2.43, 2.48, 2.48, 2.48, 2.48, 2.52, 2.76, 2.76, 2.84]}, "next_atom_beyond_those_A": 3.37, "Voronoi_volume_A3": 11.2, "from_the_nearest_Cu_site_A": 0.21, "Bader_charge_e": -0.08, "moment_muB": -0.0}, "Cu_atom_farthest_off_a_site": {"height_A": 0.04, "neighbours_A": {"Ni": [2.3], "Cu": [2.3, 2.31, 2.34, 2.34, 2.34, 2.34, 2.51, 2.51, 2.72, 2.82]}, "next_atom_beyond_those_A": 3.72, "Voronoi_volume_A3": 10.2, "from_the_nearest_Cu_site_A": 1.96}, "Ni_to_that_A": 2.3, "host_atoms_well_off_their_sites": 1, "over_the_lowest_form_eV": {"r²SCAN": 0.03}}, {"form": "C", "Ni": {"height_A": 0.01, "neighbours_A": {"Cu": [2.29, 2.29, 2.3, 2.33, 2.33, 2.34, 2.34, 2.49, 2.49, 2.75, 2.78]}, "next_atom_beyond_those_A": 3.72, "Voronoi_volume_A3": 10.1, "from_the_nearest_Cu_site_A": 1.98, "Bader_charge_e": -0.21, "moment_muB": -0.0}, "over_the_lowest_form_eV": {"r²SCAN": 0.03}}, {"form": "D", "Ni": {"height_A": 1.63, "neighbours_A": {"Cu": [2.39, 2.42, 2.47, 2.47, 2.48, 2.48, 2.51, 2.52, 2.53, 2.58, 2.72]}, "next_atom_beyond_those_A": 3.23, "Voronoi_volume_A3": 11.7, "from_the_nearest_Cu_site_A": 0.06, "Bader_charge_e": -0.07, "moment_muB": 0.0}, "Cu_atom_farthest_off_a_site": {"height_A": 0.0, "neighbours_A": {"Cu": [2.31, 2.31, 2.31, 2.34, 2.34, 2.35, 2.35, 2.52, 2.52, 2.76, 2.76]}, "next_atom_beyond_those_A": 3.73, "Voronoi_volume_A3": 10.3, "from_the_nearest_Cu_site_A": 1.95}, "Ni_to_that_A": 4.16, "host_atoms_well_off_their_sites": 1, "over_the_lowest_form_eV": {"r²SCAN": 0.07}}, {"form": "E", "Ni": {"height_A": 1.2, "neighbours_A": {"Cu": [2.33, 2.34, 2.36, 2.4, 2.43, 2.45, 2.45, 2.53, 2.58, 2.73, 2.89]}, "next_atom_beyond_those_A": 3.37, "Voronoi_volume_A3": 11.3, "from_the_nearest_Cu_site_A": 0.15, "Bader_charge_e": -0.12, "moment_muB": 0.0}, "Cu_atom_farthest_off_a_site": {"height_A": 0.05, "neighbours_A": {"Cu": [2.3, 2.3, 2.31, 2.34, 2.34, 2.35, 2.51, 2.53, 2.7, 2.83], "Ni": [2.33]}, "next_atom_beyond_those_A": 3.74, "Voronoi_volume_A3": 10.2, "from_the_nearest_Cu_site_A": 1.96}, "Ni_to_that_A": 2.33, "host_atoms_well_off_their_sites": 1, "over_the_lowest_form_eV": {"r²SCAN": 0.09}}, {"form": "F", "Ni": {"height_A": 0.0, "neighbours_A": {"Cu": [2.57, 2.58, 2.63, 2.63, 2.63, 2.63, 2.81, 2.83, 2.84, 2.85, 2.88, 2.88, 2.89, 2.89]}, "next_atom_beyond_those_A": 3.52, "Voronoi_volume_A3": 14.2, "from_the_nearest_Cu_site_A": 0.04, "Bader_charge_e": 0.06, "moment_muB": -0.0}, "Cu_atom_farthest_off_a_site": {"height_A": 0.01, "neighbours_A": {"Cu": [2.3, 2.31, 2.31, 2.34, 2.34, 2.35, 2.35, 2.52, 2.52, 2.75, 2.77]}, "next_atom_beyond_those_A": 3.73, "Voronoi_volume_A3": 10.2, "from_the_nearest_Cu_site_A": 1.96}, "Ni_to_that_A": 3.73, "host_atoms_well_off_their_sites": 1, "over_the_lowest_form_eV": {"r²SCAN": 0.24}}], "lowest_form_over_the_lowest_state_of_Ni_here_eV": {"r²SCAN": 0.3, "PBEsol": 0.3, "RPBE": 0.27}, "main_hops": [{"hop": 1, "between_forms": ["E", "E"], "atoms_that_move_A": [["Cu", 1.95], ["Cu", 1.95]], "Cu_at_the_top": {"height_A": 0.52, "neighbours_A": {"Ni": [2.3], "Cu": [2.32, 2.34, 2.39, 2.46, 2.49, 2.52, 2.61, 2.74, 2.78]}, "next_atom_beyond_those_A": 3.05, "Voronoi_volume_A3": 11.7, "Bader_charge_e": -0.03, "moment_muB": -0.0}, "top_over_its_two_ends_eV": {"r²SCAN": [0.29, 0.29]}, "top_over_the_lowest_form_eV": {"r²SCAN": 0.38}}, {"hop": 2, "between_forms": ["C", "E"], "atoms_that_move_A": [["Ni", 2.07], ["Cu", 2.06]], "Ni_at_the_top": {"height_A": 0.6, "neighbours_A": {"Cu": [2.29, 2.31, 2.34, 2.36, 2.47, 2.47, 2.49, 2.62, 2.69]}, "next_atom_beyond_those_A": 2.89, "Voronoi_volume_A3": 11.6, "Bader_charge_e": -0.11, "moment_muB": 0.0}, "top_over_its_two_ends_eV": {"r²SCAN": [0.43, 0.37]}, "top_over_the_lowest_form_eV": {"r²SCAN": 0.46}}, {"hop": 3, "between_forms": ["one that isn't listed", "F"], "atoms_that_move_A": [["Cu", 2.0], ["Cu", 2.0], ["Ni", 0.98]], "Ni_at_the_top": {"height_A": 0.76, "neighbours_A": {"Cu": [2.2, 2.33, 2.42, 2.42, 2.43, 2.44, 2.56, 2.69, 2.7, 2.78, 2.79]}, "next_atom_beyond_those_A": 3.27, "Voronoi_volume_A3": 11.8, "Bader_charge_e": -0.07, "moment_muB": -0.0}, "top_over_the_lowest_form_eV": {"r²SCAN": 0.81}}, {"hop": 4, "between_forms": ["one that isn't listed", "B"], "atoms_that_move_A": [["Ni", 2.31], ["Cu", 2.14], ["Cu", 1.25]], "Ni_at_the_top": {"height_A": 1.29, "neighbours_A": {"Cu": [2.19, 2.28, 2.28, 2.3, 2.31, 2.45, 2.45, 2.56, 2.56, 2.57]}, "next_atom_beyond_those_A": 3.3, "Voronoi_volume_A3": 10.2, "Bader_charge_e": -0.2, "moment_muB": 0.0}, "top_over_the_lowest_form_eV": {"r²SCAN": 0.82}}, {"hop": 5, "between_forms": ["F", "C"], "atoms_that_move_A": [["Cu", 2.53], ["Cu", 2.01], ["Ni", 1.94]], "Ni_at_the_top": {"height_A": 0.18, "neighbours_A": {"Cu": [2.29, 2.33, 2.33, 2.41, 2.41, 2.51, 2.63, 2.7, 2.82]}, "next_atom_beyond_those_A": 3.06, "Voronoi_volume_A3": 12.5, "Bader_charge_e": -0.03, "moment_muB": -0.0}, "top_over_its_two_ends_eV": {"r²SCAN": [0.63, 0.83]}, "top_over_the_lowest_form_eV": {"r²SCAN": 0.86}}], "lowest_route_along_[001]": {"hops_in_a_repeat": 3, "repeat_A": {"[001]": 3.58, "[1-30]": 0.0}, "highest_hop": 2, "migration_barrier_eV": {"r²SCAN": 0.46, "PBEsol": 0.46, "RPBE": 0.4}}, "lowest_route_along_[1-30]": {"hops_in_a_repeat": 6, "repeat_A": {"[001]": 0.0, "[1-30]": 5.65}, "highest_hop": 5, "migration_barrier_eV": {"r²SCAN": 0.86, "PBEsol": 0.91, "RPBE": 0.77}}}], "result": {"in the perfect crystal": {"carried_in_r²SCAN_by": "Ni in place of Cu, with one Cu vacancy", "activation_energy_eV": {"r²SCAN": 2.28, "PBEsol": 2.38, "RPBE": 1.98}}, "along [001]": {"carried_in_r²SCAN_by": "Ni as an interstitial, or on a site beside an interstitial Cu atom", "activation_energy_eV": {"r²SCAN": 0.77, "PBEsol": 0.76, "RPBE": 0.67}}, "along [1-30]": {"carried_in_r²SCAN_by": "Ni as an interstitial, or on a site beside an interstitial Cu atom", "activation_energy_eV": {"r²SCAN": 1.17, "PBEsol": 1.22, "RPBE": 1.05}}, "segregation_energy_eV_negative_if_bound": {"r²SCAN": 0.0, "PBEsol": 0.0, "RPBE": 0.0}, "easiest_top_over_the_lowest_state_in_the_perfect_crystal_eV": {"r²SCAN": 0.77, "PBEsol": 0.76, "RPBE": 0.67}, "easiest_direction_less_the_perfect_crystal_eV": {"r²SCAN": -1.51, "PBEsol": -1.62, "RPBE": -1.3}, "agreement": "The methods agree on the sign. In r²SCAN, PBEsol and RPBE the activation energy is lower along the boundary. They span 0.32 eV, or 20% of the largest.", "with_the_segregation_energy_counted": {"about": "That difference plus the segregation energy is the change in the activation energy of the flux of Ni, while it's dilute and in equilibrium with the perfect crystal. A strongly bound one soon fills its sites, and then gains less.", "easiest_direction_less_the_perfect_crystal_eV": {"r²SCAN": -1.51, "PBEsol": -1.62, "RPBE": -1.31}, "agreement": "The methods agree on the sign. In r²SCAN, PBEsol and RPBE that flux has a lower activation energy along the boundary. They span 0.31 eV, or 19% of the largest."}, "log10_rates": {"about": "The common logarithm of (kT/h) exp(−E/kT), per second, with that activation energy as E. The prefactor is assumed, and entropies and correlation are left out, so it may be off by a few powers of ten.", "at_100_C": {"easiest direction": {"r²SCAN": 2.5, "PBEsol": 2.6, "RPBE": 3.8, "spread": 1.3}, "perfect crystal": {"r²SCAN": -17.9, "PBEsol": -19.3, "RPBE": -13.9, "spread": 5.4}}, "at_400_C": {"easiest direction": {"r²SCAN": 7.4, "PBEsol": 7.5, "RPBE": 8.1, "spread": 0.7}, "perfect crystal": {"r²SCAN": -3.9, "PBEsol": -4.7, "RPBE": -1.7, "spread": 3.0}}}}, "structures": {"of": "Ni as an interstitial, or on a site beside an interstitial Cu atom, at the boundary, relaxed in r²SCAN", "cell_A": [[7.1513, 5.6536, 0.0], [-7.1513, 5.6536, 0.0], [0.0, 0.0, 23.2678]], "boundary_at_z_A": 11.63, "symbols": "Cu Cu Cu Cu Cu Cu Cu Cu Cu Cu Cu Cu Cu Cu Cu Cu Cu Cu Cu Cu Cu Cu Cu Cu Cu Cu Cu Cu Cu Cu Cu Cu Cu Cu Cu Cu Cu Cu Cu Cu Cu Cu Cu Cu Cu Cu Cu Cu Cu Cu Cu Cu Cu Cu Cu Cu Cu Cu Cu Cu Cu Cu Cu Cu Cu Cu Cu Cu Cu Cu Cu Cu Cu Cu Cu Cu Cu Cu Cu Cu Cu Cu Cu Cu Cu Cu Cu Cu Cu Cu Cu Cu Cu Cu Cu Cu Cu Cu Cu Cu Cu Cu Cu Cu Cu Cu Cu Cu Cu Cu Cu Cu Cu Cu Cu Cu Cu Cu Cu Cu Cu Cu Cu Cu Cu Cu Cu Cu Cu Cu Cu Cu Cu Cu Cu Cu Cu Cu Cu Cu Cu Cu Cu Cu Cu Cu Cu Cu Cu Cu Cu Cu Cu Cu Cu Cu Cu Cu Cu Cu Ni", "lowest_form_A": [[-0.89, 10.37, 0.0], [-2.68, 6.55, 0.0], [-2.68, 8.78, 1.15], [-0.89, 7.06, 1.56], [-0.89, 7.06, 21.7], [-2.68, 8.78, 22.12], [2.68, 4.71, 0.0], [0.89, 0.9, 0.0], [0.89, 3.13, 1.15], [2.68, 1.4, 1.56], [2.68, 1.4, 21.7], [0.89, 3.13, 22.12], [2.68, 10.37, 0.0], [0.89, 6.55, 0.0], [0.89, 8.78, 1.15], [2.68, 7.06, 1.56], [2.68, 7.06, 21.7], [0.89, 8.78, 22.12], [6.26, 10.37, 0.0], [4.47, 6.55, 0.0], [4.47, 8.78, 1.15], [6.26, 7.06, 1.56], [6.26, 7.06, 21.7], [4.47, 8.78, 22.12], [-2.68, 11.01, 2.09], [-0.89, 9.35, 2.7], [-2.68, 7.61, 3.28], [-0.89, 5.93, 3.82], [-2.68, 9.9, 4.38], [-0.89, 8.19, 4.96], [-2.67, 6.5, 5.53], [-0.9, 10.45, 6.07], [-2.68, 8.76, 6.63], [-0.87, 7.07, 7.25], [-2.69, 11.01, 7.76], [-4.43, 5.95, 9.5], [-0.89, 5.92, 9.53], [-2.67, 9.92, 10.01], [-1.07, 8.15, 10.43], [-2.73, 6.5, 11.62], [-0.84, 10.38, 11.63], [-1.09, 8.12, 12.8], [-2.67, 9.91, 13.24], [-0.89, 5.91, 13.74], [-2.7, 7.59, 14.44], [-0.9, 9.34, 14.95], [-2.69, 11.01, 15.5], [-0.86, 7.05, 16.02], [-2.68, 8.76, 16.64], [-0.9, 10.45, 17.2], [-2.67, 6.49, 17.74], [-0.89, 8.19, 18.3], [-2.68, 9.89, 18.89], [-0.89, 5.93, 19.45], [-2.68, 7.61, 19.98], [-0.89, 9.35, 20.57], [-2.68, 11.01, 21.17], [0.89, 5.36, 2.09], [2.68, 3.7, 2.7], [0.89, 1.96, 3.27], [2.69, 0.28, 3.82], [0.89, 4.24, 4.38], [2.68, 2.55, 4.95], [0.9, 0.85, 5.49], [2.67, 4.81, 6.08], [0.89, 3.11, 6.65], [2.67, 1.4, 7.2], [0.89, 5.38, 7.82], [2.67, 3.68, 8.32], [0.9, 1.92, 8.94], [0.89, -1.28, 9.87], [0.9, 4.18, 10.08], [2.74, 2.5, 10.47], [0.9, 0.98, 11.63], [2.75, 4.68, 11.63], [2.74, 2.48, 12.79], [0.9, 4.17, 13.18], [2.73, 0.29, 13.77], [0.9, 1.91, 14.33], [2.67, 3.67, 14.94], [0.9, 5.37, 15.45], [2.67, 1.4, 16.07], [0.9, 3.1, 16.62], [2.67, 4.8, 17.18], [0.9, 0.84, 17.78], [2.68, 2.54, 18.32], [0.9, 4.24, 18.89], [2.69, 0.28, 19.45], [0.9, 1.96, 19.99], [2.68, 3.7, 20.57], [0.9, 5.36, 21.17], [0.89, 11.01, 2.1], [2.68, 9.35, 2.7], [0.89, 7.61, 3.29], [2.68, 5.93, 3.82], [0.89, 9.89, 4.38], [2.68, 8.19, 4.97], [0.89, 6.5, 5.53], [2.69, 10.46, 6.06], [0.89, 8.76, 6.67], [2.66, 7.06, 7.24], [0.89, 11.04, 7.71], [2.7, 9.35, 8.3], [0.89, 7.64, 9.01], [2.68, 5.92, 9.53], [0.9, 8.55, 11.64], [2.88, 8.13, 10.45], [0.9, 6.24, 11.65], [2.64, 10.37, 11.63], [2.88, 8.12, 12.81], [0.9, 10.05, 13.38], [2.68, 5.91, 13.74], [0.9, 7.62, 14.24], [2.7, 9.34, 14.95], [0.9, 11.04, 15.56], [2.66, 7.05, 16.02], [0.9, 8.75, 16.6], [2.69, 10.45, 17.2], [0.9, 6.49, 17.74], [2.68, 8.19, 18.3], [0.9, 9.89, 18.88], [2.68, 5.93, 19.45], [0.9, 7.6, 19.98], [2.68, 9.35, 20.57], [0.9, 11.01, 21.17], [4.47, 11.01, 2.09], [6.26, 9.35, 2.7], [4.47, 7.61, 3.28], [6.25, 5.93, 3.82], [4.47, 9.9, 4.38], [6.26, 8.2, 4.95], [4.46, 6.5, 5.53], [6.27, 10.46, 6.08], [4.48, 8.76, 6.62], [6.28, 7.06, 7.19], [4.49, 11.02, 7.77], [6.28, 9.33, 8.33], [4.5, 7.59, 8.82], [6.23, 5.94, 9.48], [4.47, 9.92, 10.02], [6.21, 8.14, 10.47], [4.53, 6.5, 11.63], [6.2, 10.32, 11.63], [6.21, 8.14, 12.79], [4.47, 9.91, 13.24], [6.22, 5.94, 13.77], [4.5, 7.59, 14.44], [6.28, 9.32, 14.94], [4.49, 11.01, 15.5], [6.28, 7.05, 16.07], [4.48, 8.76, 16.64], [6.27, 10.45, 17.18], [4.46, 6.49, 17.74], [6.26, 8.19, 18.32], [4.48, 9.89, 18.89], [6.25, 5.93, 19.45], [4.47, 7.61, 19.98], [6.26, 9.35, 20.57], [4.47, 11.01, 21.17], [-2.7, 7.61, 8.83], [-0.91, 9.35, 8.3]], "top_of_the_easiest_route_A": [[-0.89, 10.37, 0.0], [-2.68, 6.55, 0.0], [-2.68, 8.78, 1.15], [-0.89, 7.06, 1.56], [-0.89, 7.06, 21.7], [-2.68, 8.78, 22.12], [2.68, 4.71, 0.0], [0.89, 0.9, 0.0], [0.89, 3.13, 1.15], [2.68, 1.4, 1.56], [2.68, 1.4, 21.7], [0.89, 3.13, 22.12], [2.68, 10.37, 0.0], [0.89, 6.55, 0.0], [0.89, 8.78, 1.15], [2.68, 7.06, 1.56], [2.68, 7.06, 21.7], [0.89, 8.78, 22.12], [6.26, 10.37, 0.0], [4.47, 6.55, 0.0], [4.47, 8.78, 1.15], [6.26, 7.06, 1.56], [6.26, 7.06, 21.7], [4.47, 8.78, 22.12], [-2.68, 11.0, 2.09], [-0.89, 9.32, 2.7], [-2.68, 7.57, 3.28], [-0.9, 5.89, 3.81], [-2.68, 9.84, 4.36], [-0.89, 8.13, 4.94], [-2.68, 6.42, 5.52], [-0.9, 10.37, 6.06], [-2.68, 8.68, 6.61], [-0.88, 6.96, 7.19], [-2.69, 10.93, 7.76], [-0.92, 9.22, 8.32], [-2.65, 7.47, 8.83], [-0.85, 5.81, 9.46], [-2.75, 9.78, 10.01], [-0.98, 8.04, 10.51], [-2.63, 6.24, 11.25], [-0.99, 10.34, 11.6], [-0.8, 8.28, 12.83], [-2.61, 10.22, 13.36], [-1.0, 6.07, 13.7], [-2.66, 7.79, 14.41], [-0.83, 9.48, 14.96], [-2.66, 11.14, 15.55], [-0.9, 7.15, 16.04], [-2.68, 8.86, 16.62], [-0.86, 10.54, 17.19], [-2.69, 6.57, 17.72], [-0.89, 8.26, 18.3], [-2.67, 9.95, 18.88], [-0.9, 5.98, 19.44], [-2.68, 7.64, 19.98], [-0.89, 9.38, 20.57], [-2.68, 11.02, 21.17], [0.89, 5.34, 2.09], [2.68, 3.67, 2.7], [0.89, 1.92, 3.28], [2.68, 0.23, 3.82], [0.89, 4.19, 4.36], [2.68, 2.48, 4.94], [0.89, 0.76, 5.51], [2.68, 4.74, 6.04], [0.89, 3.02, 6.61], [2.68, 1.31, 7.19], [0.91, 5.27, 7.76], [2.68, 3.6, 8.25], [0.87, 1.82, 8.82], [2.68, 0.09, 9.41], [0.98, 4.12, 10.04], [2.67, 2.3, 10.28], [0.84, 0.62, 11.29], [2.7, 4.76, 11.71], [4.0, 2.69, 12.13], [0.83, 4.56, 13.34], [2.69, 0.65, 13.45], [0.9, 2.12, 14.44], [2.68, 3.78, 14.84], [0.88, 5.48, 15.54], [2.7, 1.52, 16.01], [0.9, 3.21, 16.64], [2.68, 4.88, 17.18], [0.91, 0.91, 17.72], [2.69, 2.6, 18.3], [0.89, 4.3, 18.89], [2.69, 0.32, 19.44], [0.9, 1.99, 19.98], [2.68, 3.72, 20.57], [0.89, 5.37, 21.17], [0.9, 11.0, 2.09], [2.68, 9.32, 2.7], [0.9, 7.57, 3.28], [2.68, 5.89, 3.8], [0.9, 9.84, 4.38], [2.68, 8.13, 4.96], [0.9, 6.42, 5.51], [2.68, 10.37, 6.08], [0.89, 8.66, 6.64], [2.68, 6.96, 7.22], [0.88, 10.89, 7.76], [2.68, 9.2, 8.31], [0.87, 7.5, 8.92], [2.68, 5.85, 9.51], [0.84, 9.73, 10.05], [2.68, 8.06, 10.47], [0.9, 6.61, 11.62], [2.68, 10.31, 11.56], [2.67, 8.22, 12.77], [0.94, 10.02, 13.18], [2.68, 6.06, 13.79], [0.91, 7.69, 14.38], [2.7, 9.46, 14.89], [0.96, 11.14, 15.44], [2.7, 7.16, 16.06], [0.92, 8.85, 16.62], [2.69, 10.54, 17.17], [0.89, 6.57, 17.75], [2.69, 8.26, 18.32], [0.9, 9.94, 18.89], [2.68, 5.97, 19.44], [0.89, 7.64, 19.98], [2.68, 9.38, 20.58], [0.9, 11.02, 21.17], [4.47, 11.0, 2.09], [6.26, 9.32, 2.7], [4.47, 7.58, 3.28], [6.26, 5.89, 3.81], [4.47, 9.84, 4.38], [6.26, 8.13, 4.94], [4.46, 6.42, 5.5], [6.26, 10.38, 6.07], [4.48, 8.66, 6.64], [6.24, 6.96, 7.19], [4.49, 10.89, 7.76], [6.29, 9.22, 8.32], [4.5, 7.49, 8.92], [6.23, 5.82, 9.47], [4.52, 9.71, 10.04], [6.36, 8.05, 10.51], [4.48, 6.64, 11.66], [6.36, 10.34, 11.6], [6.27, 8.27, 12.83], [4.45, 9.99, 13.16], [6.38, 6.07, 13.71], [4.48, 7.68, 14.33], [6.21, 9.47, 14.95], [4.42, 11.15, 15.42], [6.27, 7.15, 16.04], [4.46, 8.85, 16.6], [6.23, 10.54, 17.19], [4.48, 6.57, 17.76], [6.26, 8.26, 18.3], [4.47, 9.94, 18.88], [6.27, 5.98, 19.45], [4.47, 7.64, 19.99], [6.26, 9.38, 20.57], [4.47, 11.02, 21.17], [1.52, 2.66, 12.23]]}, "run_times": ["search for forms and paths on the learned potential PET-MAD, 22 runs (107 to 161 atoms): 1 to 5,309 s each on 8 vCPUs (AMD EPYC, Intel Xeon).", "search for forms and paths on the learned potential PET-MAD, 2 runs (159 to 161 atoms): 1,875 to 6,124 s each on 16 vCPUs (AMD EPYC).", "r²SCAN relaxations of forms, paths and saddles in the DFT code, 88 runs (159 to 161 atoms): 210 to 4,200 s each on 16 vCPUs (AMD EPYC, AMD EPYC 9755, Intel Xeon).", "r²SCAN single point, with a search for lower electronic states, in the DFT code, 18 runs (107 to 160 atoms): 26 to 69 s each on one H200.", "PBEsol stresses of the perfect crystal, for its lattice, in the DFT code (1 atoms): 4 s on 16 vCPUs (AMD EPYC).", "PBEsol single point, with a search for lower electronic states, in the DFT code, 6 runs (107 to 160 atoms): 20 to 33 s each on one H200.", "RPBE stresses of the perfect crystal, for its lattice, in the DFT code (1 atoms): 5 s on 16 vCPUs (AMD EPYC).", "RPBE single point, with a search for lower electronic states, in the DFT code, 6 runs (107 to 160 atoms): 22 to 30 s each on one H200.", "PBEsol single point, with a search for lower electronic states, in the DFT code, 9 runs (159 to 161 atoms): 29 to 44 s each on one H100.", "RPBE single point, with a search for lower electronic states, in the DFT code, 9 runs (159 to 161 atoms): 31 to 45 s each on one H100.", "r²SCAN single point, with a search for lower electronic states, in the DFT code, 11 runs (161 atoms): 44 to 62 s each on one H100.", "PBEsol single point, with a search for lower electronic states, in the DFT code (160 atoms): 453 s on 16 vCPUs (AMD EPYC).", "RPBE single point, with a search for lower electronic states, in the DFT code (160 atoms): 482 s on 16 vCPUs (AMD EPYC).", "r²SCAN relaxations of forms, paths and saddles in the DFT code, 8 runs (107 to 108 atoms): 525 to 1,811 s each on 8 vCPUs (AMD EPYC, Intel Xeon).", "r²SCAN single point, with a search for lower electronic states, in the DFT code (108 atoms): 338 s on 16 vCPUs (AMD EPYC).", "PBEsol single point, with a search for lower electronic states, in the DFT code (108 atoms): 311 s on 8 vCPUs (AMD EPYC).", "RPBE single point, with a search for lower electronic states, in the DFT code (108 atoms): 339 s on 8 vCPUs (AMD EPYC)."]}